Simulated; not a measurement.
{"series": "W at the grain boundaries of Ni (fcc)", "what_changes": "the boundary", "about": "These values are gathered from the members' own records, and the series may have further members that aren't given here. A pair of members is compared in the methods that have both. The methods disagree on it if two put it in opposite orders, each by more than any stated margin, and it's otherwise too close to tell if one is within that margin. Signs are counted likewise. A percentage is null where the mean size is within the margin. Agreement between methods doesn't show that they're right.", "quantities": [{"quantity": "segregation energy, in eV: the guest's lowest form at the boundary less its lowest in the bulk, so negative where it's bound", "methods_and_checks": ["In our tests on 14 cases in metals, twice the area moved the lowest segregation energy by 0.04 eV on average (6% of the mean size, and at most 0.20 eV), and the change in the work of separation by 0.05 eV on average (5% of the mean size, and at most 0.39 eV). Harder searches on other potentials found a form over 0.05 eV lower, in the bulk or at the boundary, in none of 40 random cases, and on the faces in 1 of 40. This sort missed its lab check, of segregation energies in metals. Differences between guests' enthalpies in one metal were off by 0.43 eV, or 139% of their measured size. The median of three of our higher-energy boundaries stood for a polycrystal. Ours is the lowest site's energy at 0 K, while a measurement is made hot, and averages over many sites."], "members": [{"member": "Σ9 (221)[1-10] symmetric tilt boundary"}, {"member": "Σ5 (310)[001] symmetric tilt boundary"}, {"member": "Σ5 (210)[001] symmetric tilt boundary"}]}]}